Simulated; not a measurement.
{"formula": "Ti5Si3O", "space_group": "P6_3/mcm", "property": "orbital make-up of the electronic states", "method": {"name": "r²SCAN, with Löwdin's projections of the states", "program": "our DFT code", "known_error": "In our tests on 61 crystals, our DFT code and VASP agreed within 0.05 eV on a centre and 1 point on a share nine times in ten, but another choice of orbitals often changes a share by 10 to 60% of itself, and typically moves a centre by 0.1 eV, or by 0.3 for an early metal's d and 0.7 for a metal's p."}, "notes": ["Our DFT code projects the states on free atoms' orbitals, made orthogonal by Löwdin's method, and our own script averages over energy, so counts and shares are approximate.", "A shell's centre is the mean energy of the middle 80% of its filled states, over all its element's atoms, and its marks are the means around their 10% and 90% points. Its count includes its share of the bonds, so a formally empty shell has one too.", "What a shell has below the lowest energy that is counted, as in the 2s bands of N, O and F, is left out, so its count can be short.", "Energies are from the Fermi level, and states are counted down to −12 eV. A shell may have gaps between its marks, so its centre is a mean and needn't be a level. Weight in a distant band can pull a mark far out, and the centre too.", "Densities of states are of both spins, and are converged to about 5%, except beside narrow peaks and in dips. Those at the Fermi level are averaged over about 0.1 eV, so beside a steep edge they take in its tail.", "The rest of the states lies in shells that aren't named, such as most elements' outer s, or in no orbital, as between the atoms. Most metals' empty p shells aren't projected on, so their neighbours' counts and shares take in part of that weight."], "values": {"filled_shells": {"Ti 3d": {"electrons_per_atom": 2.9, "centre_eV": -2.08, "lower_mark_eV": -6.2, "upper_mark_eV": -0.4}, "Si 3p": {"electrons_per_atom": 3.1, "centre_eV": -3.24, "lower_mark_eV": -6.0, "upper_mark_eV": -1.5}, "O 2p": {"electrons_per_atom": 4.9, "centre_eV": -6.73, "lower_mark_eV": -8.1, "upper_mark_eV": -4.6}}, "states_at_the_fermi_level_per_eV_per_atom": 0.53, "mean_states_per_eV_per_atom_in_ranges_from_the_fermi_level": {"−1.5 to 0 eV": 0.55, "−0.3 to 0 eV": 0.41, "0 to 0.3 eV": 0.54, "0 to 1.5 eV": 0.7}, "shares_at_the_fermi_level_percent": {"Ti 3d": 89, "Si 3p": 4, "O 2p": 2, "the rest": 5}, "states_at_the_fermi_level_per_eV_per_atom_of_its_element": {"Ti 3d": 0.84, "Si 3p": 0.068, "O 2p": 0.075}}, "structure": {"cell": {"a": 7.408, "c": 5.119}, "sites": [["Ti", "4d", "1/3", "2/3", 0], ["Ti", "6g", 0.2373, 0, 0.25], ["Si", "6g", 0.5923, 0, 0.25], ["O", "2b", 0, 0, 0]], "relaxed_in": "r²SCAN", "starting_structure": "a guess, made by putting other elements into another crystal's structure, and relaxing or resizing it with learned potentials"}, "ground_state": {"method": "r²SCAN", "program": "our DFT code", "energy_above_hull_meV_per_atom": 0, "magnetic_order": "none"}, "notes_on_the_results": {"notes": ["Within 1.5 eV of the Fermi level the density of states, per eV and atom and averaged over about 0.1 eV, is highest (1.27) at +1.40 eV. Within 1.5 eV of the Fermi level it is lowest (0.37) at −0.20 eV."]}, "run_times": {"this_property": ["Our DFT code, r²SCAN single point with density of states (18 atoms, 252 k-points, 1,300-point k-mesh for the density of states): 11 s on 16 vCPUs (AMD EPYC)."]}}